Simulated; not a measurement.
{"subject": "a clean grain boundary", "material": "IrAl (CsCl type)", "boundary": "Σ31 (651)[-111] symmetric tilt boundary", "method": "Plane-wave PAW DFT in our DFT code, at 0 K, without vibrations or spin–orbit coupling. The cell is a periodic bicrystal of 128 atoms, with two equivalent boundaries about 13 Å apart. r²SCAN relaxed its atoms (to 0.01 eV/Å, from a shaken start in place of the program's test for saddles) and its third vector, with the other two held at r²SCAN's bulk lattice. The boundary's energy is the bicrystal's excess over the perfect crystal, on the same k-points in the plane. The work of separation is the energy to part one boundary into two faces in the same repeat, so it has no plastic work and no larger reconstruction. The faces are as the cut leaves them, and may keep part of the boundary. r²SCAN relaxed the faces on a coarser mesh, and their energy is on the bicrystal's. The values in PBEsol and RPBE are single points on r²SCAN's structures, scaled evenly to each method's own bulk volume. The bicrystal's mesh has 46 k-points, a Gaussian smearing of 0.15 eV is extrapolated to none, and the smooth cutoff's middle is 570 eV in r²SCAN, 450 eV in PBEsol and 450 eV in RPBE. The search for lower electronic states was on for these energies.", "search": "Potentials only proposed the structures. 638 trials, many with annealing, varied the grains' slide and the boundary's number of atoms, in one coincidence cell alone, at the crystal's own composition. Most ran on the learned potential NEP89, and the learned potential PET-MAD ranked the best. The first two searches, which were independent, ended on the same energy. r²SCAN relaxed 5 candidates, and this is the lowest that ended soundly, or the simplest within 0.003 J/m² plus 0.7% of it. The cut is the weakest that the potential found among 113 flat and wavy ones, with the two weakest compared in r²SCAN.", "lab_check": "Our energies of conducting compounds' boundaries have no lab check, as we found no usable measurement.", "our_tests": "These are of samples from all our crystals. Of 62 boundaries searched again, about three times as long and from other seeds, 4 fell by 3 to 5% in energy and no other by over 1%. In 30, grains 1.7 times as thick changed the energy by 1.3% on average (at most 6.5%), and the excess volume by 0.03 Å (10% of its mean). Relaxing 13 again, with no symmetry and the program's own tolerances and test for saddles, left 12 within 0.5%, while one grain of the other transformed. On six, VASP's r²SCAN was within 3% of our DFT code's in the work of separation, and in the energy within 4%, or 0.003 J/m² for a twin of 0.02.", "doubts": ["Its work of separation is an upper bound, as a larger repeat or a further search may find a weaker cut."], "geometry": {"relation": "The upper grain is the lower one turned by 180° about the boundary's normal.", "disorientation_deg": 17.9, "lower_grain's_directions": {"x": "[-111]", "y": "[4 -7 11]"}, "r²SCAN_lattice_constants_A": [2.994, 2.994, 2.994], "in_series": ["symmetric tilt about [-111], at 17.9° (the tilt angle, which is 0° on (110))"]}, "boundary_energy_J_m2": {"r²SCAN": 1.293, "PBEsol": 1.255, "RPBE": 1.084}, "work_of_separation_J_m2": {"r²SCAN": 3.1, "PBEsol": 3.26, "RPBE": 2.53}, "agreement": "The methods agree on the sign of the boundary's energy, and span 16% of r²SCAN's value. The methods agree on the sign of the work of separation, and span 24% of r²SCAN's value.", "r²SCAN_form": {"about": "A bond joins unlike atoms within 3.24 Å, so any between like atoms go uncounted. An atom is disturbed if its nearest shells, of twelve or more atoms, lie, as a root mean square, over a tenth of the shortest bond from their places in either grain. A hole's radius is the distance from its middle to the nearest nucleus. Counts are for one boundary.", "excess_volume_A3_per_A2": 0.37, "repeat_in_coincidence_cells": 1, "repeat's_area_A2": 70.6, "the_boundary's_plane_is": "no mirror or glide plane", "disturbed_atoms_per_nm2": 34.0, "net_bonds_missing_per_nm2": 17.0, "bonds_cut_in_separation_per_nm2": 24.1, "shortest_distances_A": {"bicrystal": {"Al–Al": 2.7, "Al–Ir": 2.42, "Ir–Ir": 2.78}, "bulk": {"Al–Al": 2.99, "Al–Ir": 2.59, "Ir–Ir": 2.99}}, "roomiest_hole's_radius_A": {"bicrystal": 2.15, "bulk": 1.67}}, "r²SCAN_sites": {"about": "The 12 most disturbed of the boundary's unlike sites, and then the bulk's.", "columns": ["element", "height_over_the_boundary_A", "in_each_repeat", "bonds", "shortest_bond_A", "mean_bond_A", "voronoi_volume_A3", "bader_charge_e"], "rows": [["Ir", -0.19, 1, 5, 2.44, 2.52, 15.3, -2.06], ["Al", -0.19, 1, 5, 2.47, 2.56, 15.6, 2.11], ["Al", -0.7, 1, 7, 2.45, 2.63, 14.5, 2.23], ["Ir", -2.19, 1, 7, 2.52, 2.57, 14.1, -2.68], ["Ir", -0.88, 1, 7, 2.43, 2.56, 14.2, -2.49], ["Al", 2.07, 1, 7, 2.44, 2.58, 13.9, 2.24], ["Al", -2.08, 1, 7, 2.47, 2.61, 14.6, 2.22], ["Ir", 2.09, 1, 7, 2.46, 2.55, 13.6, -2.68], ["Al", -0.98, 1, 7, 2.58, 2.77, 16.8, 2.08], ["Ir", 0.85, 1, 7, 2.42, 2.5, 12.8, -2.71], ["Al", 0.83, 1, 7, 2.43, 2.51, 12.9, 2.28], ["Ir", 1.48, 1, 7, 2.55, 2.62, 15.0, -2.25], ["Ir", "bulk", null, 8, 2.59, 2.59, 13.4, -2.33], ["Al", "bulk", null, 8, 2.59, 2.59, 13.4, 2.33]]}, "r²SCAN_other_forms": [{"repeat_in_coincidence_cells": 1, "boundary_energy_J_m2": 1.451, "excess_volume_A3_per_A2": 0.42}, {"repeat_in_coincidence_cells": 1, "boundary_energy_J_m2": 1.601, "excess_volume_A3_per_A2": 0.35}], "r²SCAN_structure": {"about": "The relaxed bicrystal, in Cartesian Å. One boundary lies at z = 12.54, and the other at about 0.", "cell": [[5.185, 0.0, 0.0], [1.728, 13.609, 0.0], [0.0, 0.0, 25.073]], "atoms": ["Al 2.63 12.05 0.83", "Ir 5.20 12.07 0.85", "Al 4.41 3.36 0.88", "Al 2.65 0.84 0.88", "Ir 5.25 0.89 0.90", "Ir 1.80 3.30 0.99", "Al 0.96 5.70 1.43", "Ir 3.56 5.69 1.48", "Al 2.55 8.09 2.07", "Ir 5.18 7.98 2.09", "Al 4.26 10.35 2.35", "Ir 1.68 10.48 2.51", "Al 6.08 12.97 2.92", "Ir 3.46 12.97 2.93", "Al 0.91 1.78 3.09", "Ir 3.49 1.78 3.10", "Al 2.64 4.19 3.34", "Ir 5.24 4.15 3.40", "Al 4.31 6.53 3.88", "Ir 1.73 6.55 3.92", "Al 6.01 8.96 4.33", "Ir 3.42 8.97 4.37", "Al 2.54 11.36 4.72", "Ir 5.13 11.39 4.76", "Al 2.60 0.22 5.10", "Ir 5.18 0.22 5.10", "Al 4.34 2.63 5.35", "Ir 1.76 2.63 5.36", "Ir 3.47 5.03 5.73", "Al 0.87 5.03 5.74", "Ir 5.16 7.46 6.22", "Al 2.58 7.47 6.22", "Ir 1.67 9.85 6.66", "Al 4.27 9.84 6.67", "Ir 3.40 12.25 7.00", "Al 6.00 12.23 7.01", "Ir 3.46 1.07 7.31", "Al 0.87 1.08 7.33", "Ir 5.21 3.49 7.59", "Al 2.61 3.51 7.63", "Ir 1.73 5.94 8.02", "Al 4.32 5.95 8.04", "Ir 3.40 8.33 8.55", "Al 6.00 8.34 8.63", "Ir 5.11 10.72 8.96", "Al 2.53 10.66 9.04", "Ir 1.70 13.12 9.23", "Al 4.27 13.10 9.23", "Ir 1.74 1.97 9.52", "Al 4.33 1.99 9.55", "Ir 3.52 4.40 9.80", "Al 0.93 4.41 9.83", "Ir 5.13 6.72 10.35", "Al 2.50 6.79 10.46", "Ir 1.64 9.17 11.01", "Al 5.97 11.57 11.28", "Ir 3.40 11.56 11.28", "Ir 3.41 0.42 11.36", "Al 0.81 0.46 11.38", "Al 4.20 8.80 11.56", "Ir 5.21 3.02 11.65", "Al 2.59 3.22 11.83", "Al 0.84 5.37 12.34", "Ir 3.45 5.52 12.35", "Al 4.29 1.56 13.37", "Ir 1.72 1.54 13.39", "Al 2.50 10.25 13.41", "Al 4.27 12.77 13.42", "Ir 1.67 12.72 13.43", "Ir 5.11 10.31 13.53", "Al 5.95 7.91 13.97", "Ir 3.35 7.92 14.02", "Al 4.37 5.51 14.61", "Ir 1.74 5.63 14.63", "Al 2.65 3.26 14.89", "Ir 5.23 3.12 15.05", "Al 0.83 0.64 15.45", "Ir 3.45 0.64 15.47", "Al 6.00 11.83 15.63", "Ir 3.42 11.83 15.64", "Al 4.28 9.42 15.88", "Ir 1.68 9.46 15.94", "Al 2.61 7.08 16.42", "Ir 5.18 7.06 16.46", "Al 0.90 4.65 16.87", "Ir 3.49 4.64 16.91", "Al 4.37 2.25 17.26", "Ir 1.78 2.22 17.30", "Al 4.31 13.39 17.63", "Ir 1.73 13.39 17.64", "Al 2.57 10.98 17.89", "Ir 5.15 10.98 17.89", "Ir 3.44 8.58 18.27", "Al 6.05 8.58 18.28", "Ir 1.75 6.15 18.75", "Al 4.33 6.14 18.76", "Ir 5.24 3.76 19.20", "Al 2.64 3.77 19.20", "Ir 3.51 1.35 19.54", "Al 0.92 1.38 19.55", "Ir 3.46 12.54 19.85", "Al 6.04 12.53 19.86", "Ir 1.71 10.12 20.12", "Al 4.31 10.10 20.17", "Ir 5.18 7.67 20.55", "Al 2.59 7.66 20.58", "Ir 3.52 5.28 21.09", "Al 0.91 5.27 21.17", "Ir 1.80 2.89 21.49", "Al 4.39 2.95 21.57", "Ir 5.21 0.49 21.76", "Al 2.64 0.51 21.77", "Ir 5.17 11.64 22.05", "Al 2.59 11.62 22.08", "Ir 3.40 9.21 22.34", "Al 5.98 9.20 22.36", "Ir 1.78 6.89 22.88", "Al 4.42 6.82 22.99", "Ir 5.28 4.43 23.54", "Al 0.94 2.04 23.82", "Ir 3.51 2.05 23.82", "Ir 3.50 13.19 23.90", "Al 6.10 13.15 23.92", "Al 2.71 4.81 24.09", "Ir 1.71 10.59 24.19", "Al 4.32 10.39 24.37", "Al 6.08 8.24 24.88", "Ir 3.47 8.09 24.88"]}, "run_times": ["search for the boundary's low forms, on the learned potential NEP89 (in LAMMPS) and the learned potential PET-MAD, 2 runs: 515 to 594 s each on 16 vCPUs (AMD EPYC).", "r²SCAN relaxation of the bulk, in our DFT code (2 atoms): 16 s on 16 vCPUs (AMD EPYC).", "r²SCAN relaxation of one form of the boundary, with single points of it and of the perfect crystal, in our DFT code, 5 runs (120 to 128 atoms): 575 to 897 s each on 16 vCPUs (AMD EPYC, Intel Xeon).", "r²SCAN single points of the bicrystal and the perfect crystal, in our DFT code, 3 runs (124 to 128 atoms): 554 to 832 s each on 32 vCPUs (AMD EPYC).", "search for the weakest cut, on the learned potential PET-MAD (128 atoms): 99 s on 16 vCPUs (Intel Xeon).", "r²SCAN relaxation and single point of the cleaved cell, in our DFT code, 2 runs (128 atoms): 1,022 to 1,034 s each on 32 vCPUs (AMD EPYC).", "PBEsol relaxation of the bulk, in our DFT code (2 atoms): 14 s on 16 vCPUs (AMD EPYC).", "PBEsol single points of the bicrystal and the perfect crystal, in our DFT code (128 atoms): 715 s on 16 vCPUs (Intel Xeon).", "PBEsol single point of the cleaved cell, in our DFT code (128 atoms): 251 s on 32 vCPUs (AMD EPYC).", "RPBE relaxation of the bulk, in our DFT code (2 atoms): 12 s on 16 vCPUs (AMD EPYC).", "RPBE single points of the bicrystal and the perfect crystal, in our DFT code (128 atoms): 643 s on 16 vCPUs (AMD EPYC).", "RPBE single point of the cleaved cell, in our DFT code (128 atoms): 383 s on 32 vCPUs (AMD EPYC)."]}